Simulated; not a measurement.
{"material": "R3m RbIO₃(11-20) on P-3m1 ZrS₂(0001)", "family": "junctions of semiconductors and insulators", "design": {"substrate": "ZrS2", "film": "RbIO3", "fit": 1}, "method": "One abrupt interface between two stoichiometric slabs in vacuum, at 0 K, with the film strained to the substrate. Indices are on the axes of each space group's standard setting. Each crystal was relaxed beforehand in r²SCAN+rVV10 in VASP. The learned potential PET-MAD ranked its faces and endings, and with D3 chose the arrangement, and but for magnetic metals and some other magnets set the film's thinning and inner displacements and each slab's far face, which DFT holds as they are. r²SCAN+rVV10 in our DFT code (PAW, 480 eV, dipole correction) relaxed up to 6 Å on each side of the interface, and the same atoms of each slab alone, for up to three pairs of endings. The values are those of the pair with the highest work of separation less the cost of its two cuts, which is the potential's less what the bare slabs gain in DFT. Band edges are those of the unstrained bulk crystals in HSE06, plus any spin–orbit shift from r²SCAN in VASP, lined up by the atoms' potentials in each slab's middle, and followed to the interface along any field there.", "check_against_measurements": {"summary": "The valence offsets were compared with published measurements on 103 pairs, whatever face was measured, and the conduction offsets on 40, many of them derived from measured gaps. They were 0.91 and 0.93 eV off (root mean square). Half of the valence offsets were within 0.38 eV, but 19 missed by over 1 eV, and the worst by 3.9 eV. Sorted afterwards, those with a face that is said to be made neutral by a partly filled plane, or with a warning of a field, did no better than predicting no change, and those with a gap of over 6 eV were about 1.2 eV off. The work and the dipole are unchecked. About a fifth of the library was added after this comparison: most of its magnets, ordered alloys and semimetals, every crystal of over 24 atoms, and those with Pr, Nd or a noble gas.", "properties": {"valence offset": {"bar": "missed, with a mean error in a change of 0.92 eV, against a bar of 0.35 and 1.76 for predicting no change", "least_change_taken_as_resolved": "0.95 eV"}, "conduction offset": {"bar": "missed, with a mean error in a change of 0.70 eV, against a bar of 0.35 and 1.42 for predicting no change", "least_change_taken_as_resolved": "0.95 eV"}}}, "warnings": ["Nothing tests how far the two crystals would react in time, or whether this interface could be grown. Other faces, endings or oxygen contents can give very different values."], "substrate": {"formula": "ZrS2", "space_group": "P-3m1", "lattice_lengths_A": [3.678, 3.678, 5.856], "face": "(0001)", "cells_in_the_ending": 1, "outer_planes_before_relaxing": "S, Zr at 1.4 Å, S at 2.9 Å", "on_the_relaxed_bare_face": "each element's outermost atom lies at a depth of 0.0 Å for S and 1.4 Å for Zr", "hse06_gap_eV": 1.67, "r2scan_rvv10_gap_without_spin_orbit_coupling_eV": 1.17, "spin_orbit_coupling_included": true, "bare_ionisation_energy_eV": 6.84, "bare_electron_affinity_eV": 5.17}, "film": {"formula": "RbIO3", "space_group": "R3m", "lattice_lengths_A": [6.315, 6.315, 7.751], "face": "(11-20)", "cells_in_the_ending": 1, "outer_planes_before_relaxing": "O, RbIO at 1.4 Å, O at 2.8 Å", "on_the_relaxed_bare_face": "each element's outermost atom lies at a depth of 0.0 Å for O, 1.0 Å for I and 1.1 Å for Rb", "note": "The lattice lengths are the unstrained crystal's, and the bare levels the strained film's.", "hse06_gap_eV": 3.59, "r2scan_rvv10_gap_without_spin_orbit_coupling_eV": 3.05, "spin_orbit_coupling_included": true, "bare_ionisation_energy_eV": 6.6, "bare_electron_affinity_eV": 3.02}, "fit": "4 cells of RbIO₃(11-20) on 10 of ZrS₂(0001), with [1-102] along [1-100], in 117.1 Å² and 240 atoms; the film is strained by +2.9% and +0.7% in the plane and −1.0% along its normal", "values": {"valence_offset_eV": 0.25, "conduction_offset_eV": 2.17, "work_of_separation_J_per_m2": 0.23, "shortest_distance_across_A": 2.98, "interface_dipole_eV": 0.01, "alignment": "staggered (type II), with the lower conduction edge in ZrS₂ and the higher valence edge in RbIO₃"}, "standard_errors": {}, "definitions": {"valence_offset_eV": "The film's valence edge less the substrate's.", "conduction_offset_eV": "The film's conduction edge less the substrate's.", "work_of_separation_J_per_m2": "The energy to part the interface into two relaxed slabs, with the film still strained.", "shortest_distance_across_A": "The shortest distance between an atom of the substrate and one of the film.", "interface_dipole_eV": "How far joining raises the film's levels against the substrate's, from where a common vacuum level puts them."}, "search": ["the learned potential PET-MAD, with D3's dispersion, relaxed 32 placings, and has a work of separation of 0.30 J/m² for this one", "ZrS₂ ends, before relaxing and in one cell of its face, in S, Zr at 1.4 Å, S at 2.9 Å", "RbIO₃ ends, before relaxing and in one cell of its face, in O, RbIO at 1.4 Å, O at 2.8 Å"], "other_endings": [], "bonding": "shortest distance across 2.98 Å (O–S, the film's atom first); contacts within 1.17 times their covalent radii and 0.7 Å of both atoms' shortest: Rb–S 2.6 per nm² at 3.58–3.76 Å", "structure": {"cell_A": [[0.0, 6.37, 0.0], [-18.389, 0.0, 0.0], [0.0, 0.0, 53.76]], "symbols": "S Zr S S Zr S S Zr S S Zr S S Zr S S Zr S S Zr S S Zr S S Zr S S Zr S S Zr S S Zr S S Zr S S Zr S S Zr S S Zr S S Zr S S Zr S S Zr S S Zr S S Zr S S Zr S S Zr S S Zr S S Zr S S Zr S S Zr S S Zr S S Zr S S Zr S S Zr S S Zr S S Zr S S Zr S S Zr S S Zr S S Zr S S Zr S S Zr S S Zr S O Rb I O O O Rb I O O O Rb I O O O Rb I O O O Rb I O O O Rb I O O O Rb I O O O Rb I O O O Rb I O O O Rb I O O O Rb I O O O Rb I O O O Rb I O O O Rb I O O O Rb I O O O Rb I O O O Rb I O O O Rb I O O O Rb I O O O Rb I O O O Rb I O O O Rb I O O O Rb I O O O Rb I O O", "substrate_atoms": 120, "positions_from_the_learned_potential_A": [[-12.87, 1.05, 6.65], [-14.72, 6.36, 8.09], [-14.71, 2.12, 9.52], [-12.87, 1.06, 12.44], [-14.71, -0.0, 13.88], [-14.71, 2.12, 15.32], [-12.87, 1.06, 18.3], [-14.71, -0.0, 19.74], [-14.71, 2.12, 21.18], [-12.88, 1.04, 24.12], [-14.72, 6.36, 25.57], [-14.71, 2.13, 26.99], [-14.71, 4.24, 6.65], [-16.55, 3.17, 8.09], [-16.55, 5.3, 9.52], [-14.71, 4.25, 12.44], [-16.55, 3.19, 13.88], [-16.55, 5.31, 15.32], [-14.71, 4.25, 18.3], [-16.55, 3.19, 19.74], [-16.55, 5.31, 21.18], [-14.71, 4.25, 24.11], [-16.55, 3.16, 25.52], [-16.55, 5.28, 26.99], [-9.2, 1.05, 6.65], [-11.04, 6.36, 8.09], [-11.03, 2.12, 9.52], [-9.19, 1.06, 12.44], [-11.03, -0.0, 13.88], [-11.03, 2.12, 15.32], [-9.19, 1.06, 18.3], [-11.03, -0.0, 19.74], [-11.03, 2.12, 21.18], [-9.2, 1.06, 24.13], [-11.04, 0.01, 25.57], [-11.03, 2.15, 26.98], [-11.03, 4.24, 6.65], [-12.88, 3.17, 8.09], [-12.87, 5.3, 9.52], [-11.03, 4.25, 12.44], [-12.87, 3.19, 13.88], [-12.87, 5.31, 15.32], [-11.03, 4.25, 18.3], [-12.87, 3.19, 19.74], [-12.87, 5.31, 21.18], [-11.04, 4.27, 24.11], [-12.88, 3.17, 25.53], [-12.88, 5.29, 27.0], [-5.52, 1.05, 6.65], [-7.36, 6.36, 8.09], [-7.36, 2.12, 9.52], [-5.52, 1.06, 12.44], [-7.36, -0.0, 13.88], [-7.36, 2.12, 15.32], [-5.52, 1.06, 18.3], [-7.36, -0.0, 19.74], [-7.36, 2.12, 21.18], [-5.51, 1.06, 24.12], [-7.36, 0.02, 25.58], [-7.35, 2.18, 26.97], [-7.36, 4.24, 6.65], [-9.2, 3.17, 8.09], [-9.19, 5.3, 9.52], [-7.36, 4.25, 12.44], [-9.19, 3.19, 13.88], [-9.19, 5.31, 15.32], [-7.36, 4.25, 18.3], [-9.19, 3.19, 19.74], [-9.19, 5.31, 21.18], [-7.36, 4.29, 24.11], [-9.2, 3.19, 25.51], [-9.2, 5.31, 26.99], [-1.84, 1.05, 6.65], [-3.68, 6.36, 8.09], [-3.68, 2.12, 9.52], [-1.84, 1.06, 12.44], [-3.68, -0.0, 13.88], [-3.68, 2.12, 15.32], [-1.84, 1.06, 18.3], [-3.68, -0.0, 19.74], [-3.68, 2.12, 21.18], [-1.83, 1.04, 24.12], [-3.67, 0.01, 25.57], [-3.68, 2.16, 26.97], [-3.68, 4.24, 6.65], [-5.52, 3.17, 8.09], [-5.52, 5.3, 9.52], [-3.68, 4.25, 12.44], [-5.52, 3.19, 13.88], [-5.52, 5.31, 15.32], [-3.68, 4.25, 18.3], [-5.52, 3.19, 19.74], [-5.52, 5.31, 21.18], [-3.67, 4.28, 24.1], [-5.51, 3.2, 25.5], [-5.51, 5.31, 26.99], [-16.55, 1.05, 6.65], [-0.0, 6.36, 8.09], [-0.0, 2.12, 9.52], [-16.55, 1.06, 12.44], [0.0, 0.0, 13.88], [0.0, 2.12, 15.32], [-16.55, 1.06, 18.3], [0.0, 0.0, 19.74], [0.0, 2.12, 21.18], [-16.55, 1.03, 24.12], [-18.39, 6.36, 25.57], [-0.0, 2.13, 26.98], [-0.0, 4.24, 6.65], [-1.84, 3.17, 8.09], [-1.84, 5.3, 9.52], [0.0, 4.25, 12.44], [-1.84, 3.19, 13.88], [-1.84, 5.31, 15.32], [0.0, 4.25, 18.3], [-1.84, 3.19, 19.74], [-1.84, 5.31, 21.18], [-18.38, 4.25, 24.1], [-1.83, 3.18, 25.52], [-1.83, 5.29, 26.99], [-7.42, 3.76, 47.11], [-5.11, 2.29, 45.97], [-7.48, 5.26, 46.09], [-9.27, 5.62, 46.03], [-7.22, 4.5, 44.45], [-7.27, 1.19, 44.37], [-5.05, 5.61, 42.9], [-7.42, 2.31, 42.93], [-9.24, 2.51, 42.91], [-7.23, 1.11, 41.55], [-7.23, 4.3, 41.18], [-5.09, 2.34, 39.8], [-7.47, 5.45, 39.8], [-9.32, 5.56, 39.8], [-7.23, 4.3, 38.42], [-7.23, 1.12, 38.05], [-5.09, 5.52, 36.67], [-7.47, 2.27, 36.67], [-9.32, 2.38, 36.67], [-7.23, 1.11, 35.29], [-7.23, 4.3, 34.92], [-5.06, 2.42, 33.58], [-7.43, 5.49, 33.53], [-9.25, 5.7, 33.58], [-7.31, 4.36, 32.1], [-7.27, 1.35, 32.14], [-5.1, 5.28, 30.43], [-7.51, 1.95, 30.43], [-9.31, 2.29, 30.44], [-7.43, 0.35, 29.58], [-12.02, 3.76, 47.11], [-9.7, 2.29, 45.97], [-12.08, 5.26, 46.09], [-13.87, 5.62, 46.03], [-11.82, 4.5, 44.45], [-11.87, 1.19, 44.37], [-9.64, 5.61, 42.9], [-12.02, 2.31, 42.93], [-13.84, 2.51, 42.91], [-11.83, 1.11, 41.55], [-11.83, 4.3, 41.18], [-9.69, 2.34, 39.8], [-12.07, 5.45, 39.8], [-13.92, 5.56, 39.8], [-11.83, 4.3, 38.42], [-11.83, 1.12, 38.05], [-9.69, 5.52, 36.67], [-12.07, 2.27, 36.67], [-13.92, 2.38, 36.67], [-11.83, 1.11, 35.29], [-11.83, 4.3, 34.92], [-9.64, 2.42, 33.58], [-12.03, 5.49, 33.53], [-13.85, 5.7, 33.57], [-11.9, 4.37, 32.09], [-11.84, 1.35, 32.13], [-9.75, 5.29, 30.4], [-12.1, 2.02, 30.45], [-13.9, 2.38, 30.51], [-12.07, 0.45, 29.54], [-16.62, 3.76, 47.11], [-14.3, 2.29, 45.97], [-16.67, 5.26, 46.09], [-0.08, 5.62, 46.03], [-16.41, 4.5, 44.45], [-16.47, 1.19, 44.37], [-14.24, 5.61, 42.9], [-16.61, 2.31, 42.93], [-0.05, 2.51, 42.91], [-16.43, 1.11, 41.55], [-16.43, 4.3, 41.18], [-14.29, 2.34, 39.8], [-16.67, 5.45, 39.8], [-0.13, 5.56, 39.8], [-16.43, 4.3, 38.42], [-16.43, 1.12, 38.05], [-14.29, 5.52, 36.67], [-16.67, 2.27, 36.67], [-0.13, 2.38, 36.67], [-16.43, 1.11, 35.29], [-16.43, 4.3, 34.92], [-14.24, 2.43, 33.59], [-16.61, 5.49, 33.53], [-0.04, 5.7, 33.56], [-16.48, 4.38, 32.08], [-16.42, 1.35, 32.12], [-14.35, 5.33, 30.31], [-16.7, 2.06, 30.46], [-0.11, 2.39, 30.54], [-16.64, 0.53, 29.49], [-2.82, 3.76, 47.11], [-0.51, 2.29, 45.97], [-2.88, 5.26, 46.09], [-4.68, 5.62, 46.03], [-2.62, 4.5, 44.45], [-2.68, 1.19, 44.37], [-0.45, 5.61, 42.9], [-2.82, 2.31, 42.93], [-4.64, 2.51, 42.91], [-2.64, 1.11, 41.55], [-2.64, 4.3, 41.18], [-0.49, 2.34, 39.8], [-2.88, 5.45, 39.8], [-4.73, 5.56, 39.8], [-2.64, 4.3, 38.42], [-2.64, 1.12, 38.05], [-0.49, 5.52, 36.67], [-2.88, 2.27, 36.67], [-4.73, 2.38, 36.67], [-2.64, 1.11, 35.29], [-2.64, 4.3, 34.92], [-0.45, 2.43, 33.59], [-2.82, 5.49, 33.53], [-4.64, 5.68, 33.55], [-2.67, 4.37, 32.09], [-2.64, 1.35, 32.13], [-0.5, 5.33, 30.34], [-2.92, 1.99, 30.44], [-4.72, 2.31, 30.51], [-2.83, 0.42, 29.54]], "relaxed_positions_A": [[-12.87, 1.05, 6.65], [-14.72, 6.36, 8.09], [-14.71, 2.12, 9.52], [-12.87, 1.06, 12.44], [-14.71, 0.0, 13.88], [-14.71, 2.12, 15.32], [-12.87, 1.06, 18.3], [-14.71, 0.0, 19.74], [-14.71, 2.12, 21.18], [-12.88, 1.05, 24.14], [-14.71, 6.36, 25.6], [-14.7, 2.12, 27.02], [-14.71, 4.24, 6.65], [-16.55, 3.17, 8.09], [-16.55, 5.3, 9.52], [-14.71, 4.25, 12.44], [-16.55, 3.19, 13.88], [-16.55, 5.31, 15.32], [-14.71, 4.25, 18.3], [-16.55, 3.19, 19.74], [-16.55, 5.31, 21.18], [-14.71, 4.25, 24.13], [-16.55, 3.17, 25.57], [-16.55, 5.28, 27.02], [-9.2, 1.05, 6.65], [-11.04, 6.36, 8.09], [-11.03, 2.12, 9.52], [-9.19, 1.06, 12.44], [-11.03, 0.0, 13.88], [-11.03, 2.12, 15.32], [-9.19, 1.06, 18.3], [-11.03, 0.0, 19.74], [-11.03, 2.12, 21.18], [-9.2, 1.06, 24.13], [-11.04, 0.01, 25.59], [-11.01, 2.15, 26.99], [-11.03, 4.24, 6.65], [-12.88, 3.17, 8.09], [-12.87, 5.3, 9.52], [-11.03, 4.25, 12.44], [-12.87, 3.19, 13.88], [-12.87, 5.31, 15.32], [-11.03, 4.25, 18.3], [-12.87, 3.19, 19.74], [-12.87, 5.31, 21.18], [-11.05, 4.28, 24.11], [-12.87, 3.18, 25.56], [-12.87, 5.29, 27.02], [-5.52, 1.05, 6.65], [-7.36, 6.36, 8.09], [-7.36, 2.12, 9.52], [-5.52, 1.06, 12.44], [-7.36, 0.0, 13.88], [-7.36, 2.12, 15.32], [-5.52, 1.06, 18.3], [-7.36, 0.0, 19.74], [-7.36, 2.12, 21.18], [-5.51, 1.06, 24.12], [-7.35, 0.03, 25.59], [-7.35, 2.18, 26.96], [-7.36, 4.24, 6.65], [-9.2, 3.17, 8.09], [-9.19, 5.3, 9.52], [-7.36, 4.25, 12.44], [-9.19, 3.19, 13.88], [-9.19, 5.31, 15.32], [-7.36, 4.25, 18.3], [-9.19, 3.19, 19.74], [-9.19, 5.31, 21.18], [-7.36, 4.3, 24.1], [-9.2, 3.2, 25.52], [-9.19, 5.31, 27.01], [-1.84, 1.05, 6.65], [-3.68, 6.36, 8.09], [-3.68, 2.12, 9.52], [-1.84, 1.06, 12.44], [-3.68, 0.0, 13.88], [-3.68, 2.12, 15.32], [-1.84, 1.06, 18.3], [-3.68, 0.0, 19.74], [-3.68, 2.12, 21.18], [-1.82, 1.05, 24.13], [-3.67, 0.01, 25.58], [-3.69, 2.16, 26.97], [-3.68, 4.24, 6.65], [-5.52, 3.17, 8.09], [-5.52, 5.3, 9.52], [-3.68, 4.25, 12.44], [-5.52, 3.19, 13.88], [-5.52, 5.31, 15.32], [-3.68, 4.25, 18.3], [-5.52, 3.19, 19.74], [-5.52, 5.31, 21.18], [-3.66, 4.28, 24.1], [-5.51, 3.21, 25.5], [-5.51, 5.31, 27.0], [-16.55, 1.05, 6.65], [-0.0, 6.36, 8.09], [-0.0, 2.12, 9.52], [-16.55, 1.06, 12.44], [0.0, 0.0, 13.88], [0.0, 2.12, 15.32], [-16.55, 1.06, 18.3], [0.0, 0.0, 19.74], [0.0, 2.12, 21.18], [-16.54, 1.04, 24.14], [-18.38, 6.36, 25.59], [-0.01, 2.12, 27.01], [-0.0, 4.24, 6.65], [-1.84, 3.17, 8.09], [-1.84, 5.3, 9.52], [0.0, 4.25, 12.44], [-1.84, 3.19, 13.88], [-1.84, 5.31, 15.32], [0.0, 4.25, 18.3], [-1.84, 3.19, 19.74], [-1.84, 5.31, 21.18], [-18.37, 4.25, 24.12], [-1.83, 3.18, 25.54], [-1.84, 5.29, 27.01], [-7.44, 3.71, 47.16], [-5.13, 2.24, 46.02], [-7.5, 5.21, 46.13], [-9.3, 5.57, 46.07], [-7.24, 4.45, 44.49], [-7.3, 1.14, 44.42], [-5.07, 5.56, 42.95], [-7.44, 2.26, 42.97], [-9.26, 2.46, 42.96], [-7.26, 1.06, 41.59], [-7.26, 4.25, 41.22], [-5.11, 2.29, 39.84], [-7.5, 5.4, 39.84], [-9.35, 5.51, 39.84], [-7.26, 4.25, 38.46], [-7.26, 1.06, 38.09], [-5.11, 5.47, 36.72], [-7.5, 2.22, 36.72], [-9.35, 2.32, 36.71], [-7.26, 1.06, 35.34], [-7.26, 4.25, 34.97], [-5.07, 2.36, 33.65], [-7.44, 5.43, 33.59], [-9.25, 5.62, 33.6], [-7.3, 4.31, 32.15], [-7.28, 1.29, 32.12], [-5.09, 5.37, 30.56], [-7.5, 2.0, 30.47], [-9.29, 2.32, 30.47], [-7.41, 0.46, 29.53], [-12.04, 3.71, 47.16], [-9.73, 2.24, 46.02], [-12.1, 5.21, 46.13], [-13.89, 5.57, 46.07], [-11.84, 4.45, 44.49], [-11.89, 1.14, 44.42], [-9.67, 5.56, 42.95], [-12.04, 2.26, 42.97], [-13.86, 2.46, 42.96], [-11.85, 1.06, 41.59], [-11.85, 4.25, 41.22], [-9.71, 2.29, 39.84], [-12.09, 5.4, 39.84], [-13.94, 5.51, 39.84], [-11.85, 4.25, 38.46], [-11.85, 1.06, 38.09], [-9.71, 5.47, 36.72], [-12.09, 2.22, 36.72], [-13.94, 2.32, 36.71], [-11.85, 1.06, 35.34], [-11.85, 4.25, 34.97], [-9.66, 2.36, 33.65], [-12.04, 5.43, 33.59], [-13.84, 5.63, 33.6], [-11.9, 4.32, 32.15], [-11.87, 1.3, 32.11], [-9.72, 5.38, 30.55], [-12.11, 2.05, 30.48], [-13.89, 2.39, 30.52], [-12.05, 0.54, 29.5], [-16.64, 3.71, 47.16], [-14.32, 2.24, 46.02], [-16.7, 5.21, 46.13], [-0.1, 5.57, 46.07], [-16.44, 4.45, 44.49], [-16.49, 1.14, 44.42], [-14.26, 5.56, 42.95], [-16.64, 2.26, 42.97], [-0.07, 2.46, 42.96], [-16.45, 1.06, 41.59], [-16.45, 4.25, 41.22], [-14.31, 2.29, 39.84], [-16.69, 5.4, 39.84], [-0.15, 5.51, 39.84], [-16.45, 4.25, 38.46], [-16.45, 1.06, 38.09], [-14.31, 5.47, 36.72], [-16.69, 2.22, 36.72], [-0.15, 2.32, 36.71], [-16.45, 1.06, 35.34], [-16.45, 4.25, 34.97], [-14.26, 2.37, 33.65], [-16.62, 5.44, 33.6], [-0.04, 5.63, 33.6], [-16.48, 4.34, 32.15], [-16.45, 1.3, 32.1], [-14.32, 5.42, 30.51], [-16.7, 2.09, 30.49], [-0.1, 2.4, 30.54], [-16.61, 0.61, 29.47], [-2.85, 3.71, 47.16], [-0.53, 2.24, 46.02], [-2.9, 5.21, 46.13], [-4.7, 5.57, 46.07], [-2.64, 4.45, 44.49], [-2.7, 1.14, 44.42], [-0.47, 5.56, 42.95], [-2.84, 2.26, 42.97], [-4.67, 2.46, 42.96], [-2.66, 1.06, 41.59], [-2.66, 4.25, 41.22], [-0.52, 2.29, 39.84], [-2.9, 5.4, 39.84], [-4.75, 5.51, 39.84], [-2.66, 4.25, 38.46], [-2.66, 1.06, 38.09], [-0.52, 5.47, 36.72], [-2.9, 2.22, 36.72], [-4.75, 2.32, 36.71], [-2.66, 1.06, 35.34], [-2.66, 4.25, 34.97], [-0.47, 2.37, 33.65], [-2.83, 5.43, 33.59], [-4.64, 5.62, 33.59], [-2.68, 4.33, 32.15], [-2.66, 1.3, 32.12], [-0.49, 5.42, 30.52], [-2.9, 2.04, 30.48], [-4.7, 2.34, 30.51], [-2.79, 0.52, 29.51]], "largest_force_eV_per_A": 0.039}, "run_times": ["structure search with the learned potential PET-MAD and D3 (240 atoms): 445 s on 16 vCPUs (AMD EPYC).", "r²SCAN+rVV10 potentials and edges of a bulk crystal in our DFT code, 2 runs (3 to 5 atoms): 5 to 11 s each on 16 vCPUs (AMD EPYC, Intel Xeon).", "HSE06 band edges of a bulk crystal in our DFT code, 2 runs (3 to 5 atoms): 7 to 8 s each on 16 vCPUs (AMD EPYC).", "r²SCAN+rVV10 relaxation of a slab in our DFT code (240 atoms): 944 s on 60 vCPUs (Intel Xeon).", "r²SCAN+rVV10 single point of a slab in our DFT code (240 atoms): 237 s on 60 vCPUs (Intel Xeon).", "r²SCAN+rVV10 relaxation of a slab in our DFT code, 2 runs (120 atoms): 123 to 415 s each on 16 vCPUs (Intel Xeon).", "r²SCAN+rVV10 single point of a slab in our DFT code, 2 runs (120 atoms): 119 to 146 s each on 16 vCPUs (Intel Xeon)."]}